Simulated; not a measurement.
{"material": "Pnma SrRuO₃(100) on F-43m SiC(110)", "family": "metals on semiconductors and insulators", "design": {"substrate": "SiC", "film": "SrRuO3", "fit": 1}, "method": "One abrupt interface between two stoichiometric slabs in vacuum, at 0 K, with the film strained to the substrate. Indices are on the axes of each space group's standard setting. Each crystal was relaxed beforehand in r²SCAN+rVV10 in VASP. The learned potential PET-MAD ranked its faces and endings, and with D3 chose the arrangement, and but for magnetic metals and some other magnets set the film's thinning and inner displacements and each slab's far face, which DFT holds as they are. r²SCAN+rVV10 in our DFT code (PAW, 480 eV, dipole correction) relaxed up to 6 Å on each side of the interface, and the same atoms of each slab alone, for up to three pairs of endings. The values are those of the pair with the highest work of separation less the cost of its two cuts, which is the potential's less what the bare slabs gain in DFT. Band edges are those of the unstrained bulk crystals in HSE06, plus any spin–orbit shift from r²SCAN in VASP, lined up by the atoms' potentials in each slab's middle, and followed to the interface along any field there.", "check_against_measurements": {"summary": "The barriers were compared with published measurements on 249 pairs, whatever face was measured and with a pair's two barriers related by its measured gap, and were 0.45 eV off for electrons and 0.53 for holes (root mean square), with the largest misses on wide gaps. Their differences between two substrates under one metal beat predicting none, though for electrons only narrowly without the gaps of over 5 eV, but those between two metals on one substrate didn't: they were 0.44 eV off against 0.38, though 70% of those measured at 0.2 eV or more had the right sign. The works were compared with those of 62 pairs, mostly from liquid drops on ceramics or glass and then raised by 28% (the median by which the solid metals' calculated surface energies exceed their liquids' measured surface tensions), and were 0.76 J/m² too high on average, most of all on nitrides, SiC and diamond, and their differences were worse than predicting none (1.04 against 0.54 J/m²). The dipole is unchecked. Where two metals' barriers were calculated to differ by 0.65 eV or more, the measured difference was typically a third of that, so a ranking of metals is the calculation's, and may not hold in real contacts. The 25 electron barriers that were calculated at 0.6 eV or less, with 1.5 eV or more for holes, were 0.5 eV too low on average. About a fifth of the library was added after this comparison: most of its magnets, ordered alloys and semimetals, every crystal of over 24 atoms, and those with Pr, Nd or a noble gas. Eleven electron barriers with those metals, seven of them Cr's, were then 0.77 eV off, or 0.43 without Cr on BN, which was 2.2 eV too low. Three more were stopped unfinished.", "properties": {"electron barrier": {"bar": "missed, with an error in a change of substrate of 0.63 eV, against a bar of 0.40 and 1.31 for predicting no change", "least_change_taken_as_resolved": "0.65 eV"}, "hole barrier": {"bar": "missed, with an error in a change of substrate of 0.80 eV, against a bar of 0.40 and 1.71 for predicting no change", "least_change_taken_as_resolved": "0.8 eV"}}, "failed": {"a barrier's change between two metals on one substrate": "an error of 0.44 eV, against a bar of 0.40 and 0.38 for predicting no change", "work of separation": "an error in a change of 1.04 J/m², against a bar of 0.45 and 0.54 for predicting no change"}}, "known_limit": "Against measurements of liquid metals on crystals with a gap, this method's works of separation did worse than predicting no change. They are those of ideal, clean faces, and can be many times the measured ones, above all on diamond, SiC and nitrides. Our DFT code often warns that a k-mesh, which is shifted off Γ, lacks the crystal's symmetry. For 107 bulk crystals with that warning, the HSE06 gaps were within 0.1 eV of VASP's. Its effect on the slabs is untested.", "warnings": ["Nothing tests how far the two crystals would react in time, or whether this interface could be grown. Other faces, endings or oxygen contents can give very different values."], "caution": "Some of these results are doubtful; see the notes after them.", "substrate": {"formula": "SiC", "space_group": "F-43m", "lattice_lengths_A": [4.35, 4.35, 4.35], "face": "(110)", "cells_in_the_ending": 1, "outer_planes_before_relaxing": "SiC, SiC at 1.5 Å", "on_the_relaxed_bare_face": "each element's outermost atom lies at a depth of 0.0 Å for C and 0.2 Å for Si", "hse06_gap_eV": 2.22, "r2scan_rvv10_gap_without_spin_orbit_coupling_eV": 1.68, "spin_orbit_coupling_included": false, "bare_ionisation_energy_eV": 6.72, "bare_electron_affinity_eV": 4.49}, "film": {"formula": "SrRuO3", "space_group": "Pnma", "lattice_lengths_A": [5.531, 7.848, 5.568], "face": "(100)", "cells_in_the_ending": 1, "outer_planes_before_relaxing": "O, O at 0.3 Å, Sr₂Ru₂O₂ at 1.5 Å, O₂ at 2.8 Å (the cut goes through a plane of O₂, and leaves it partly filled, with O)", "on_the_relaxed_bare_face": "each element's outermost atom lies at a depth of 0.0 Å for O, 0.9 Å for Sr and 1.2 Å for Ru", "note": "The lattice lengths are the unstrained crystal's, and the bare levels the strained film's.", "bare_work_function_eV": 4.82}, "fit": "1 cell of SrRuO₃(100) on 3 of SiC(110), with [001] along [1-1-2], in 40.1 Å² and 122 atoms; the film is strained by −4.0% and −4.3% in the plane and +4.6% along its normal", "values": {"electron_barrier_eV": 1.0, "hole_barrier_eV": 1.22, "work_of_separation_J_per_m2": 3.98, "shortest_distance_across_A": 1.63, "interface_dipole_eV": -0.67}, "standard_errors": {}, "definitions": {"electron_barrier_eV": "The substrate's conduction edge less the Fermi level.", "hole_barrier_eV": "The Fermi level less the substrate's valence edge.", "work_of_separation_J_per_m2": "The energy to part the interface into two relaxed slabs, with the film still strained.", "shortest_distance_across_A": "The shortest distance between an atom of the substrate and one of the film.", "interface_dipole_eV": "How far joining raises the film's levels against the substrate's, from where a common vacuum level puts them."}, "search": ["the learned potential PET-MAD, with D3's dispersion, relaxed 64 placings of 3 pairs of endings, and has a work of separation of 3.23 J/m² for this one", "SiC ends, before relaxing and in one cell of its face, in SiC, SiC at 1.5 Å", "SrRuO₃ ends, before relaxing and in one cell of its face, in O, O at 0.3 Å, Sr₂Ru₂O₂ at 1.5 Å, O₂ at 2.8 Å (the cut goes through a plane of O₂, and leaves it partly filled, with O)", "in the search, ferromagnetic SrRuO₃ kept its bulk's structure throughout"], "other_endings": ["in the same DFT with SrRuO₃ ending in O₂, Sr₂Ru₂O₂ at 1.2 Å, O₂ at 2.4 Å, O₂ at 2.8 Å, which ranks 0.82 J/m² behind: electron barrier 1.28 eV, hole barrier 0.95 eV, dipole −0.98 eV and work of separation 3.25 J/m², with a bare work function of 4.79 eV for SrRuO₃ and O–C nearest across (its joined cell's furthest atom, of O, moved 0.90 Å; less sure, for states deep in a bare slab's gap)", "1 more pair of endings gave no result in DFT"], "bonding": "shortest distance across 1.63 Å (O–Si, the film's atom first); contacts within 1.17 times their covalent radii and 0.7 Å of both atoms' shortest: O–Si 7.5 per nm² at 1.63–1.71 Å, Ru–C 5.0 per nm² at 2.32–2.35 Å, Sr–C 2.5 per nm² at 2.71 Å", "structure": {"cell_A": [[3.076, 4.35, 0.0], [-6.152, 4.35, 0.0], [0.0, 0.0, 46.08]], "symbols": "Si C Si C Si C Si C Si C Si C Si C Si C Si C Si C Si C Si C Si C Si C Si C Si C Si C Si C Si C Si C Si C Si C Si C Si C Si C Si C Si C Si C Si C Si C Si C Si C Si C Si C Si C Si C O O Sr O Ru Ru O Sr O O O O Sr O Ru Ru O Sr O O O O Sr O Ru Ru O Sr O O O O Sr O Ru Ru O Sr O O O O Sr O Ru Ru O Sr O O", "substrate_atoms": 72, "positions_from_the_learned_potential_A": [[-1.54, 6.3, 6.98], [-3.08, 5.48, 6.75], [-3.08, 4.35, 8.22], [-4.62, 3.29, 8.25], [-1.54, 6.52, 9.82], [-3.08, 5.43, 9.8], [-3.08, 4.35, 11.34], [-4.62, 3.27, 11.34], [-1.54, 6.53, 12.88], [-3.08, 5.44, 12.88], [-3.08, 4.35, 14.42], [-1.54, 7.61, 14.42], [-1.54, 6.53, 15.95], [-3.08, 5.44, 15.95], [-3.08, 4.35, 17.49], [-1.54, 7.61, 17.49], [-1.55, 6.52, 19.03], [-3.08, 5.43, 19.01], [-3.09, 4.32, 20.53], [-1.56, 7.6, 20.55], [-1.57, 6.45, 22.09], [-3.1, 5.38, 22.02], [-3.22, 4.27, 23.54], [-1.59, 7.49, 23.58], [-4.62, 6.3, 6.98], [-0.0, 1.13, 6.75], [-0.0, 0.0, 8.22], [1.54, 3.29, 8.25], [-4.62, 6.52, 9.82], [-0.0, 1.08, 9.8], [-0.0, 0.0, 11.34], [1.54, 3.27, 11.34], [-4.61, 6.53, 12.88], [0.0, 1.09, 12.88], [-6.15, 4.35, 14.42], [1.54, 3.26, 14.42], [1.54, 2.18, 15.95], [0.0, 1.09, 15.95], [-6.15, 4.35, 17.49], [1.54, 3.26, 17.49], [-4.61, 6.52, 19.02], [-0.0, 1.09, 19.02], [3.06, 4.35, 20.55], [1.54, 3.26, 20.54], [-4.61, 6.5, 22.1], [-0.01, 1.13, 22.13], [-3.07, 8.45, 23.37], [1.51, 3.33, 23.47], [-1.54, 1.95, 6.98], [-0.0, 5.48, 6.75], [-0.0, 4.35, 8.22], [-1.54, 3.29, 8.25], [-1.54, 2.17, 9.82], [-0.0, 5.43, 9.8], [-0.0, 4.35, 11.34], [-1.54, 3.27, 11.34], [-1.54, 2.18, 12.88], [0.0, 5.44, 12.88], [0.0, 4.35, 14.42], [-1.54, 3.26, 14.42], [-1.54, 2.18, 15.95], [0.0, 5.44, 15.95], [0.0, 4.35, 17.49], [-1.54, 3.26, 17.49], [-1.53, 2.18, 19.06], [0.0, 5.45, 19.03], [0.02, 4.37, 20.58], [-1.52, 3.28, 20.62], [-1.52, 2.26, 22.25], [0.03, 5.5, 22.09], [0.11, 4.43, 23.62], [-1.52, 3.48, 23.88], [-2.56, 8.05, 39.33], [-1.02, 3.7, 38.99], [1.38, 3.46, 37.85], [-3.41, 3.21, 37.74], [-4.78, 4.54, 37.72], [-1.71, 2.36, 37.72], [0.0, 1.51, 37.7], [-1.72, 5.61, 37.59], [0.69, 5.37, 36.44], [-2.74, 7.8, 36.44], [-1.2, 3.45, 36.1], [-3.93, 5.37, 36.1], [-0.18, 1.26, 34.95], [-1.54, 5.86, 34.85], [-3.24, 6.71, 34.83], [-0.17, 4.54, 34.83], [1.2, 3.21, 34.8], [-3.23, 3.46, 34.7], [0.87, 5.62, 33.55], [-2.56, 8.05, 33.55], [-1.02, 3.7, 33.21], [-3.75, 5.62, 33.21], [1.38, 3.46, 32.06], [-3.41, 3.21, 31.95], [-4.78, 4.54, 31.93], [-1.71, 2.36, 31.93], [0.0, 1.51, 31.91], [-1.72, 5.61, 31.8], [0.69, 5.37, 30.66], [-2.74, 7.8, 30.66], [-1.2, 3.45, 30.32], [-3.93, 5.37, 30.32], [-0.18, 1.26, 29.17], [-1.54, 5.86, 29.06], [-3.24, 6.71, 29.04], [-0.17, 4.54, 29.04], [1.2, 3.21, 29.02], [-3.23, 3.46, 28.91], [0.87, 5.62, 27.76], [-2.56, 8.05, 27.76], [-1.02, 3.7, 27.43], [-3.75, 5.62, 27.43], [1.38, 3.46, 26.28], [-3.41, 3.21, 26.17], [-4.78, 4.54, 26.15], [-1.71, 2.36, 26.15], [0.0, 1.51, 26.13], [-1.72, 5.61, 26.02], [0.69, 5.37, 24.87], [-3.93, 5.37, 24.53]], "relaxed_positions_A": [[-1.54, 6.3, 6.98], [-3.08, 5.48, 6.75], [-3.08, 4.35, 8.22], [-4.62, 3.29, 8.25], [-1.54, 6.52, 9.82], [-3.08, 5.43, 9.8], [-3.08, 4.35, 11.34], [-4.62, 3.27, 11.34], [-1.54, 6.53, 12.88], [-3.08, 5.44, 12.88], [-3.08, 4.35, 14.42], [-1.54, 7.61, 14.42], [-1.54, 6.53, 15.95], [-3.08, 5.44, 15.95], [-3.08, 4.35, 17.49], [-1.54, 7.61, 17.49], [-1.56, 6.54, 19.05], [-3.09, 5.45, 19.02], [-3.1, 4.37, 20.56], [-1.57, 7.65, 20.61], [-1.6, 6.57, 22.21], [-3.1, 5.47, 22.07], [-3.17, 4.39, 23.58], [-1.62, 7.72, 23.72], [-4.62, 6.3, 6.98], [-0.0, 1.13, 6.75], [-0.0, 0.0, 8.22], [1.54, 3.29, 8.25], [-4.62, 6.52, 9.82], [-0.0, 1.08, 9.8], [-0.0, 0.0, 11.34], [1.54, 3.27, 11.34], [-4.61, 6.53, 12.88], [0.0, 1.09, 12.88], [-6.15, 4.35, 14.42], [1.54, 3.26, 14.42], [1.54, 2.18, 15.95], [0.0, 1.09, 15.95], [-6.15, 4.35, 17.49], [1.54, 3.26, 17.49], [-4.63, 6.54, 19.02], [-0.01, 1.1, 19.03], [3.05, 4.38, 20.57], [1.51, 3.3, 20.53], [-4.63, 6.54, 22.06], [-0.05, 1.17, 22.11], [-3.11, 8.77, 23.6], [1.51, 3.42, 23.4], [-1.54, 1.95, 6.98], [-0.0, 5.48, 6.75], [-0.0, 4.35, 8.22], [-1.54, 3.29, 8.25], [-1.54, 2.17, 9.82], [-0.0, 5.43, 9.8], [-0.0, 4.35, 11.34], [-1.54, 3.27, 11.34], [-1.54, 2.18, 12.88], [0.0, 5.44, 12.88], [0.0, 4.35, 14.42], [-1.54, 3.26, 14.42], [-1.54, 2.18, 15.95], [0.0, 5.44, 15.95], [0.0, 4.35, 17.49], [-1.54, 3.26, 17.49], [-1.55, 2.19, 19.05], [-0.01, 5.46, 19.03], [-0.03, 4.39, 20.57], [-1.56, 3.3, 20.59], [-1.59, 2.25, 22.19], [-0.05, 5.51, 22.1], [-0.05, 4.37, 23.56], [-1.6, 3.35, 23.79], [-2.43, 7.9, 39.15], [-0.9, 3.55, 38.81], [1.51, 3.31, 37.67], [-3.29, 3.05, 37.56], [-4.65, 4.38, 37.54], [-1.58, 2.21, 37.54], [0.13, 1.36, 37.52], [-1.59, 5.46, 37.41], [0.82, 5.22, 36.26], [-2.61, 7.64, 36.26], [-1.07, 3.29, 35.92], [-3.8, 5.22, 35.92], [-0.05, 1.1, 34.77], [-1.41, 5.71, 34.67], [-3.12, 6.56, 34.65], [-0.04, 4.38, 34.65], [1.33, 3.05, 34.62], [-3.11, 3.31, 34.52], [1.0, 5.47, 33.37], [-2.43, 7.9, 33.37], [-0.9, 3.55, 33.03], [-3.62, 5.47, 33.03], [1.51, 3.31, 31.88], [-3.29, 3.05, 31.77], [-4.65, 4.38, 31.75], [-1.58, 2.21, 31.75], [0.13, 1.36, 31.73], [-1.59, 5.46, 31.62], [0.7, 5.29, 30.43], [-2.47, 7.64, 30.37], [-1.11, 3.3, 30.18], [-3.72, 5.25, 30.27], [-0.09, 1.06, 29.01], [-1.51, 5.56, 28.73], [-3.2, 6.52, 28.88], [-0.03, 4.32, 28.84], [1.35, 3.1, 29.23], [-3.17, 3.25, 28.9], [1.04, 5.34, 27.57], [-2.66, 7.68, 27.38], [-0.64, 3.23, 27.28], [-4.17, 5.44, 27.55], [1.45, 3.14, 26.09], [-3.12, 3.21, 26.41], [-4.64, 4.21, 25.92], [-1.66, 2.19, 25.79], [-0.12, 0.91, 25.09], [-1.64, 5.45, 26.32], [0.21, 5.23, 24.92], [-3.49, 5.45, 24.83]], "largest_force_eV_per_A": 0.039}, "notes_on_the_results": {"warnings": ["Alone, the slab of SiC has states deep in its gap, as a face that isn't fully reconstructed does. Its bare levels, the dipole and the work may therefore be far from a real surface's, and so may the line-up where the crystals hardly bond."]}, "run_times": ["structure search with the learned potential PET-MAD and D3 (122 atoms): 401 s on 16 vCPUs (AMD EPYC).", "r²SCAN+rVV10 potentials and edges of a bulk crystal in our DFT code (2 atoms): 6 s on 16 vCPUs (Intel Xeon).", "HSE06 band edges of a bulk crystal in our DFT code (2 atoms): 8 s on 16 vCPUs (Intel Xeon).", "r²SCAN+rVV10 relaxation of a slab in our DFT code, 5 runs (50 to 122 atoms): 46 to 2,472 s each on 16 vCPUs (Intel Xeon).", "r²SCAN+rVV10 single point of a slab in our DFT code, 6 runs (50 to 122 atoms): 30 to 706 s each on 16 vCPUs (AMD EPYC, Intel Xeon).", "r²SCAN+rVV10 relaxation of a slab in our DFT code, 2 runs (50 atoms): 808 to 1,304 s each on 16 vCPUs (Intel Xeon).", "a step, with no result: 4,849 s on 16 vCPUs (Intel Xeon)."]}